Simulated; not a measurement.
{"formula": "CsAg2TaTe4", "space_group": "Ama2", "property": "Bader charges", "method": {"name": "r²SCAN+rVV10, with Bader's analysis of the density", "program": "our DFT code", "known_error": "In our tests on over 100 crystals, our DFT code's and VASP's mean charges of an element differed by 0.01 e in the median, and by about 0.3 e at most, in perchlorates, where our DFT code's match a calculation with all the electrons."}, "notes": ["Sites are numbered by element in the order of the structure's list, and are given only where an element's atoms differ by 0.05 e or more.", "A Bader charge is not an oxidation state: in a salt it's usually smaller, and in an alloy it also counts how the atoms share the space.", "Our own script averages the atoms' charges, and gives any maximum of the density on a bond between two like atoms of a non-metal or metalloid to those atoms.", "The values leave out spin–orbit coupling.", "The remaining notes are on the crystal's structure and ground state.", "r²SCAN+rVV10 puts Cu's and Ag's filled d levels too high, so such a compound's gap is typically 0.6 to 1.1 eV too narrow, and can close."], "values": {"mean_charges_e": {"Cs": 0.81, "Ag": 0.04, "Ta": 1.41, "Te": -0.58}, "charges_of_unlike_sites_e": {"Te1": -0.73, "Te2": -0.46, "Te3": -0.56}, "mean_basin_volumes_Å3": {"Cs": 40.9, "Ag": 23.6, "Ta": 17.6, "Te": 44.5}}, "structure": {"cell": {"a": 8.49, "b": 21.048, "c": 6.351}, "sites": [["Cs", "4b", 0.25, 0.1842, 0], ["Ag", "4a", 0, 0, 0.2691], ["Ag", "4b", 0.25, 0.3882, 0.2379], ["Ta", "4b", 0.25, 0.3914, 0.7386], ["Te", "4b", 0.25, 0.2873, 0.5135], ["Te", "4b", 0.25, 0.4947, 0.4899], ["Te", "8c", 0.0078, 0.1152, 0.4735]], "relaxed_in": "r²SCAN+rVV10", "starting_structure": "a guess, made by putting other elements into another crystal's structure, and relaxing or resizing it with learned potentials"}, "ground_state": {"method": "r²SCAN+rVV10", "program": "our DFT code", "energy_above_hull_meV_per_atom": 0, "magnetic_order": "none"}, "run_times": {"this_property": ["Our DFT code, r²SCAN+rVV10 single point with Bader charges (16 atoms, 72 k-points): 73 s on 16 vCPUs (Intel Xeon)."]}}